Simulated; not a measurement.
{"material": "P-3m1 SrMg₂As₂(10-11) on I-42m Ag₂ZnSnS₄(103)", "family": "junctions of semiconductors and insulators", "design": {"substrate": "Ag2ZnSnS4", "film": "SrMg2As2", "fit": 1}, "method": "One abrupt interface between two stoichiometric slabs in vacuum, at 0 K, with the film strained to the substrate. Indices are on the axes of each space group's standard setting. Each crystal was relaxed beforehand in r²SCAN+rVV10 in VASP. The learned potential PET-MAD ranked its faces and endings, and with D3 chose the arrangement, and but for magnetic metals and some other magnets set the film's thinning and inner displacements and each slab's far face, which DFT holds as they are. r²SCAN+rVV10 in our DFT code (PAW, 480 eV, dipole correction) relaxed up to 6 Å on each side of the interface, and the same atoms of each slab alone, for up to three pairs of endings. The values are those of the pair with the highest work of separation less the cost of its two cuts, which is the potential's less what the bare slabs gain in DFT. Band edges are those of the unstrained bulk crystals in HSE06, plus any spin–orbit shift from r²SCAN in VASP, lined up by the atoms' potentials in each slab's middle, and followed to the interface along any field there.", "check_against_measurements": {"summary": "The valence offsets were compared with published measurements on 103 pairs, whatever face was measured, and the conduction offsets on 40, many of them derived from measured gaps. They were 0.91 and 0.93 eV off (root mean square). Half of the valence offsets were within 0.38 eV, but 19 missed by over 1 eV, and the worst by 3.9 eV. Sorted afterwards, those with a face that is said to be made neutral by a partly filled plane, or with a warning of a field, did no better than predicting no change, and those with a gap of over 6 eV were about 1.2 eV off. The work and the dipole are unchecked. About a fifth of the library was added after this comparison: most of its magnets, ordered alloys and semimetals, every crystal of over 24 atoms, and those with Pr, Nd or a noble gas.", "properties": {"valence offset": {"bar": "missed, with a mean error in a change of 0.92 eV, against a bar of 0.35 and 1.76 for predicting no change", "least_change_taken_as_resolved": "0.95 eV"}, "conduction offset": {"bar": "missed, with a mean error in a change of 0.70 eV, against a bar of 0.35 and 1.42 for predicting no change", "least_change_taken_as_resolved": "0.95 eV"}}}, "known_limit": "Our DFT code often warns that a k-mesh, which is shifted off Γ, lacks the crystal's symmetry. For 107 bulk crystals with that warning, the HSE06 gaps were within 0.1 eV of VASP's. Its effect on the slabs is untested.", "warnings": ["Nothing tests how far the two crystals would react in time, or whether this interface could be grown. Other faces, endings or oxygen contents can give very different values."], "substrate": {"formula": "Ag2ZnSnS4", "space_group": "I-42m", "lattice_lengths_A": [5.451, 5.451, 12.152], "face": "(103)", "cells_in_the_ending": 1, "outer_planes_before_relaxing": "SnS, S at 0.6 Å, Ag at 1.1 Å, S at 1.6 Å", "on_the_relaxed_bare_face": "each element's outermost atom lies at a depth of 0.0 Å for S, 0.9 Å for Sn, 1.6 Å for Ag and 1.8 Å for Zn", "hse06_gap_eV": 1.32, "r2scan_rvv10_gap_without_spin_orbit_coupling_eV": 0.64, "spin_orbit_coupling_included": true, "bare_ionisation_energy_eV": 6.16, "bare_electron_affinity_eV": 4.84}, "film": {"formula": "SrMg2As2", "space_group": "P-3m1", "lattice_lengths_A": [4.402, 4.402, 7.389], "face": "(10-11)", "cells_in_the_ending": 1, "outer_planes_before_relaxing": "Mg, SrAs at 0.9 Å, As at 1.2 Å, Mg at 2.0 Å", "on_the_relaxed_bare_face": "each element's outermost atom lies at a depth of 0.0 Å for Mg, 0.4 Å for As and 0.7 Å for Sr", "note": "The lattice lengths are the unstrained crystal's, and the bare levels the strained film's.", "hse06_gap_eV": 1.86, "r2scan_rvv10_gap_without_spin_orbit_coupling_eV": 1.7, "spin_orbit_coupling_included": true, "bare_ionisation_energy_eV": 4.04, "bare_electron_affinity_eV": 2.18}, "fit": "3 cells of SrMg₂As₂(10-11) on 2 of Ag₂ZnSnS₄(103), with [01-1-1] along [3-1-1], in 111.0 Å² and 202 atoms; the film is strained by +3.0% and −1.8% in the plane and +0.0% along its normal", "values": {"valence_offset_eV": 0.64, "conduction_offset_eV": 1.17, "work_of_separation_J_per_m2": 0.82, "shortest_distance_across_A": 2.4, "interface_dipole_eV": -1.48, "alignment": "staggered (type II), with the lower conduction edge in Ag₂ZnSnS₄ and the higher valence edge in SrMg₂As₂"}, "standard_errors": {}, "definitions": {"valence_offset_eV": "The film's valence edge less the substrate's.", "conduction_offset_eV": "The film's conduction edge less the substrate's.", "work_of_separation_J_per_m2": "The energy to part the interface into two relaxed slabs, with the film still strained.", "shortest_distance_across_A": "The shortest distance between an atom of the substrate and one of the film.", "interface_dipole_eV": "How far joining raises the film's levels against the substrate's, from where a common vacuum level puts them."}, "search": ["the learned potential PET-MAD, with D3's dispersion, relaxed 32 placings of 2 pairs of endings, and has a work of separation of 0.83 J/m² for this one", "Ag₂ZnSnS₄ ends, before relaxing and in one cell of its face, in SnS, S at 0.6 Å, Ag at 1.1 Å, S at 1.6 Å", "SrMg₂As₂ ends, before relaxing and in one cell of its face, in Mg, SrAs at 0.9 Å, As at 1.2 Å, Mg at 2.0 Å"], "other_endings": ["in the same DFT with Ag₂ZnSnS₄ ending in Ag, S at 0.5 Å, Zn at 0.8 Å, S at 1.1 Å, which ranks 0.11 J/m² behind: valence offset +0.87 eV, conduction offset +1.40 eV, dipole −1.16 eV and work of separation 0.71 J/m², with a bare ionisation energy of 6.08 eV for Ag₂ZnSnS₄ and Mg–S nearest across (its joined cell's furthest atom, of Ag, moved 1.24 Å; less sure, for a rearranged joined cell)"], "bonding": "shortest distance across 2.40 Å (Mg–S, the film's atom first); contacts within 1.17 times their covalent radii and 0.7 Å of both atoms' shortest: Mg–S 2.7 per nm² at 2.40–2.80 Å, As–Sn 1.8 per nm² at 2.66–2.71 Å, Sr–S 2.7 per nm² at 3.01–3.12 Å", "structure": {"cell_A": [[2.725, 10.186, 0.0], [-10.901, 0.0, 0.0], [0.0, 0.0, 56.0]], "symbols": "Ag S Zn S Ag S Sn S Ag S Zn S Ag S Sn S Ag S Zn S Ag S Sn S Ag S Zn S Ag S Sn S Ag S Zn S Ag S Sn S Ag S Zn S Ag S Sn S Ag S Zn S Ag S Sn S Ag S Zn S Ag S Sn S Ag S Zn S Ag S Sn S Ag S Zn S Ag S Sn S Ag S Zn S Ag S Sn S Ag S Zn S Ag S Sn S Ag S Zn S Ag S Sn S Ag S Zn S Ag S Sn S Mg As Sr As Mg Mg As Sr As Mg Mg As Sr As Mg Mg As Sr As Mg Mg As Sr As Mg Mg As Sr As Mg Mg As Sr As Mg Mg As Sr As Mg Mg As Sr As Mg Mg As Sr As Mg Mg As Sr As Mg Mg As Sr As Mg Mg As Sr As Mg Mg As Sr As Mg Mg As Sr As Mg Mg As Sr As Mg Mg As Sr As Mg Mg As Sr As Mg", "substrate_atoms": 112, "positions_from_the_learned_potential_A": [[-2.83, 3.3, 7.71], [-4.42, 1.69, 7.1], [-5.95, 10.04, 7.95], [-6.8, 8.09, 7.43], [-5.37, 6.88, 8.83], [-1.18, 4.33, 8.98], [-5.56, 2.15, 9.21], [-1.43, 0.12, 9.44], [-2.36, 8.37, 9.7], [-3.88, 6.3, 10.6], [-2.71, 4.3, 10.8], [-4.04, 2.41, 11.12], [-2.71, 0.29, 11.61], [-6.85, 8.45, 12.15], [-5.45, 6.5, 12.44], [-1.4, 4.54, 12.73], [-5.45, 2.5, 13.25], [-1.33, 0.4, 13.74], [-2.73, 8.68, 14.07], [-4.05, 6.78, 14.4], [-2.73, 4.69, 14.88], [-4.12, 2.64, 15.4], [-2.73, 0.69, 15.69], [-6.85, 8.92, 15.98], [-5.45, 6.87, 16.5], [-1.33, 4.77, 16.99], [-5.45, 2.87, 17.32], [-1.33, 0.97, 17.65], [-2.73, 9.06, 18.13], [-4.12, 7.02, 18.65], [-2.73, 5.06, 18.94], [-4.12, 3.11, 19.23], [-2.73, 1.06, 19.76], [-6.78, 9.15, 20.24], [-5.45, 7.25, 20.57], [-6.78, 5.35, 20.9], [-5.45, 3.25, 21.38], [-1.4, 1.2, 21.9], [-2.73, 9.44, 22.19], [-4.12, 7.48, 22.48], [-2.73, 5.44, 23.01], [-4.05, 3.34, 23.49], [-2.74, 1.42, 23.79], [-6.75, 9.72, 24.13], [-5.6, 7.51, 24.56], [-7.03, 5.57, 25.24], [-5.49, 3.69, 25.43], [-1.36, 1.59, 25.69], [-2.46, 9.89, 26.4], [-3.88, 7.73, 26.44], [-2.7, 5.77, 26.71], [-4.17, 4.1, 27.43], [-3.11, 1.85, 27.39], [-6.45, 9.74, 28.31], [-5.25, 7.65, 28.42], [-6.96, 6.03, 28.95], [-8.28, 3.3, 7.71], [-9.87, 1.69, 7.1], [-0.5, 10.04, 7.95], [-1.35, 8.09, 7.43], [0.08, 6.88, 8.83], [-6.63, 4.33, 8.98], [-0.1, 2.15, 9.21], [-6.88, 0.12, 9.44], [-7.81, 8.37, 9.7], [1.57, 6.3, 10.6], [-8.16, 4.3, 10.8], [-9.49, 2.41, 11.12], [-8.16, 0.29, 11.61], [-1.4, 8.45, 12.15], [0.0, 6.5, 12.44], [-6.85, 4.54, 12.73], [0.0, 2.5, 13.25], [-6.78, 0.4, 13.74], [-8.18, 8.68, 14.07], [1.4, 6.78, 14.4], [-8.18, 4.69, 14.88], [-9.57, 2.64, 15.4], [-8.18, 0.69, 15.69], [-1.4, 8.92, 15.98], [0.0, 6.87, 16.5], [-6.78, 4.77, 16.99], [0.0, 2.87, 17.32], [-6.78, 0.97, 17.65], [-8.18, 9.06, 18.13], [1.33, 7.02, 18.65], [-8.18, 5.06, 18.94], [-9.57, 3.11, 19.23], [-8.18, 1.06, 19.76], [-1.33, 9.15, 20.24], [0.0, 7.25, 20.57], [-1.33, 5.35, 20.9], [0.0, 3.25, 21.38], [-6.85, 1.2, 21.9], [-8.18, 9.44, 22.19], [1.33, 7.48, 22.48], [-8.18, 5.44, 23.01], [-9.5, 3.34, 23.49], [-8.17, 1.44, 23.79], [-1.29, 9.69, 24.15], [0.22, 7.72, 24.79], [-1.21, 5.58, 24.98], [0.0, 3.57, 25.45], [-6.74, 1.63, 25.65], [-8.04, 9.79, 26.3], [1.44, 7.83, 27.0], [-8.38, 5.74, 27.18], [-9.73, 3.84, 27.62], [-8.5, 1.71, 27.37], [-4.12, 0.04, 28.64], [-0.19, 8.16, 28.85], [-1.37, 6.11, 28.55], [-8.77, 2.04, 48.9], [-9.09, 4.55, 48.48], [-5.78, 4.26, 48.2], [-10.73, 0.54, 48.0], [-0.2, 3.01, 47.14], [-8.73, 4.77, 45.85], [-6.3, 3.89, 45.09], [-0.29, 0.21, 44.82], [0.25, 3.31, 44.55], [-8.24, 2.42, 43.83], [-5.91, 4.17, 42.45], [1.95, 10.07, 41.68], [-0.23, 2.98, 41.44], [-7.86, 2.68, 41.21], [-8.17, 5.19, 40.44], [-0.39, 0.14, 39.06], [-0.7, 2.65, 38.29], [-8.34, 2.36, 38.05], [-7.79, 5.45, 37.82], [-2.65, 1.17, 37.05], [-0.32, 2.91, 35.67], [-8.82, 2.03, 35.0], [-8.25, 5.13, 34.65], [-2.31, 1.4, 34.47], [0.12, 0.59, 33.7], [-8.52, 2.37, 32.4], [-8.76, 4.8, 31.53], [-2.76, 1.12, 31.2], [-10.48, 0.93, 31.18], [0.24, 3.41, 30.19], [-3.32, 8.83, 48.9], [-6.36, 1.15, 48.48], [-3.06, 0.87, 48.2], [-5.28, 7.33, 48.0], [-5.65, 9.8, 47.14], [-6.0, 1.37, 45.85], [-3.57, 0.5, 45.09], [-5.74, 7.0, 44.82], [-5.2, 10.1, 44.55], [-2.79, 9.22, 43.83], [-3.19, 0.77, 42.45], [-6.22, 6.67, 41.68], [-5.68, 9.77, 41.44], [-2.41, 9.48, 41.21], [-5.44, 1.8, 40.44], [-5.84, 6.93, 39.06], [-6.15, 9.44, 38.29], [-2.89, 9.15, 38.05], [-5.07, 2.06, 37.82], [-8.1, 7.96, 37.05], [-5.77, 9.7, 35.67], [-3.33, 8.79, 34.82], [-5.58, 1.75, 34.65], [-7.69, 8.24, 34.39], [-5.3, 7.32, 33.71], [-2.87, 9.27, 32.21], [-6.1, 1.5, 31.54], [-8.07, 7.89, 31.15], [-4.71, 7.73, 31.02], [-8.08, 0.18, 30.43], [-0.59, 5.43, 48.9], [-0.91, 7.94, 48.48], [-8.51, 7.66, 48.2], [-2.56, 3.94, 48.0], [-2.92, 6.4, 47.14], [-0.55, 8.16, 45.85], [1.88, 7.29, 45.09], [-3.02, 3.61, 44.82], [-2.48, 6.71, 44.55], [-0.06, 5.82, 43.83], [-8.64, 7.56, 42.45], [-3.5, 3.28, 41.68], [-2.96, 6.38, 41.44], [0.32, 6.08, 41.21], [0.01, 8.59, 40.44], [-3.12, 3.54, 39.06], [-3.43, 6.05, 38.29], [-0.16, 5.75, 38.05], [0.38, 8.85, 37.82], [-5.37, 4.57, 37.05], [-3.05, 6.31, 35.67], [-0.64, 5.43, 34.98], [-0.03, 8.51, 34.7], [-5.01, 4.84, 34.41], [-2.62, 3.89, 33.74], [-0.18, 5.48, 32.41], [-0.38, 8.09, 31.54], [-5.52, 4.43, 31.02], [-2.2, 4.07, 31.21], [-2.46, 6.49, 30.65]], "relaxed_positions_A": [[-2.83, 3.3, 7.71], [-4.42, 1.69, 7.1], [-5.95, 10.04, 7.95], [-6.8, 8.09, 7.43], [-5.37, 6.88, 8.83], [-1.18, 4.33, 8.98], [-5.56, 2.15, 9.21], [-1.43, 0.12, 9.44], [-2.36, 8.37, 9.7], [-3.88, 6.3, 10.6], [-2.71, 4.3, 10.8], [-4.04, 2.41, 11.12], [-2.71, 0.29, 11.61], [-6.85, 8.45, 12.15], [-5.45, 6.5, 12.44], [-1.4, 4.54, 12.73], [-5.45, 2.5, 13.25], [-1.33, 0.4, 13.74], [-2.73, 8.68, 14.07], [-4.05, 6.78, 14.4], [-2.73, 4.69, 14.88], [-4.12, 2.64, 15.4], [-2.73, 0.69, 15.69], [-6.85, 8.92, 15.98], [-5.45, 6.87, 16.5], [-1.33, 4.77, 16.99], [-5.45, 2.87, 17.32], [-1.33, 0.97, 17.65], [-2.73, 9.06, 18.13], [-4.12, 7.02, 18.65], [-2.73, 5.06, 18.94], [-4.12, 3.11, 19.23], [-2.73, 1.06, 19.76], [-6.78, 9.15, 20.24], [-5.45, 7.25, 20.57], [-6.78, 5.35, 20.9], [-5.45, 3.25, 21.38], [-1.4, 1.2, 21.9], [-2.73, 9.44, 22.19], [-4.12, 7.48, 22.48], [-2.73, 5.44, 23.01], [-4.05, 3.34, 23.49], [-2.74, 1.41, 23.8], [-6.77, 9.73, 24.13], [-5.59, 7.55, 24.59], [-7.01, 5.57, 25.23], [-5.49, 3.69, 25.43], [-1.36, 1.6, 25.7], [-2.47, 9.91, 26.42], [-3.86, 7.75, 26.43], [-2.69, 5.77, 26.7], [-4.17, 4.1, 27.41], [-3.14, 1.84, 27.39], [-6.45, 9.73, 28.31], [-5.24, 7.64, 28.42], [-6.96, 6.02, 28.95], [-8.28, 3.3, 7.71], [-9.87, 1.69, 7.1], [-0.5, 10.04, 7.95], [-1.35, 8.09, 7.43], [0.08, 6.88, 8.83], [-6.63, 4.33, 8.98], [-0.1, 2.15, 9.21], [-6.88, 0.12, 9.44], [-7.81, 8.37, 9.7], [1.57, 6.3, 10.6], [-8.16, 4.3, 10.8], [-9.49, 2.41, 11.12], [-8.16, 0.29, 11.61], [-1.4, 8.45, 12.15], [0.0, 6.5, 12.44], [-6.85, 4.54, 12.73], [0.0, 2.5, 13.25], [-6.78, 0.4, 13.74], [-8.18, 8.68, 14.07], [1.4, 6.78, 14.4], [-8.18, 4.69, 14.88], [-9.57, 2.64, 15.4], [-8.18, 0.69, 15.69], [-1.4, 8.92, 15.98], [0.0, 6.87, 16.5], [-6.78, 4.77, 16.99], [0.0, 2.87, 17.32], [-6.78, 0.97, 17.65], [-8.18, 9.06, 18.13], [1.33, 7.02, 18.65], [-8.18, 5.06, 18.94], [-9.57, 3.11, 19.23], [-8.18, 1.06, 19.76], [-1.33, 9.15, 20.24], [0.0, 7.25, 20.57], [-1.33, 5.35, 20.9], [0.0, 3.25, 21.38], [-6.85, 1.2, 21.9], [-8.18, 9.44, 22.19], [1.33, 7.48, 22.48], [-8.18, 5.44, 23.01], [-9.5, 3.34, 23.49], [-8.17, 1.44, 23.8], [-1.3, 9.69, 24.15], [0.23, 7.75, 24.81], [-1.2, 5.6, 24.96], [0.0, 3.58, 25.45], [-6.76, 1.64, 25.66], [-8.04, 9.83, 26.34], [1.45, 7.84, 27.0], [-8.37, 5.74, 27.18], [-9.74, 3.85, 27.6], [-8.52, 1.71, 27.38], [-4.15, 0.05, 28.66], [-0.21, 8.17, 28.82], [-1.37, 6.1, 28.54], [-8.77, 2.03, 48.91], [-9.09, 4.54, 48.5], [-5.78, 4.26, 48.22], [-10.73, 0.54, 48.02], [-0.2, 3.0, 47.16], [-8.73, 4.76, 45.86], [-6.3, 3.89, 45.11], [-0.29, 0.21, 44.84], [0.25, 3.31, 44.57], [-8.24, 2.42, 43.85], [-5.91, 4.16, 42.46], [1.95, 10.06, 41.7], [-0.23, 2.98, 41.46], [-7.86, 2.68, 41.22], [-8.17, 5.19, 40.46], [-0.39, 0.14, 39.08], [-0.7, 2.65, 38.31], [-8.33, 2.35, 38.07], [-7.79, 5.45, 37.83], [-2.65, 1.16, 37.07], [-0.32, 2.91, 35.69], [-8.81, 2.02, 35.0], [-8.24, 5.12, 34.67], [-2.31, 1.4, 34.48], [0.12, 0.59, 33.71], [-8.5, 2.36, 32.4], [-8.75, 4.8, 31.54], [-2.74, 1.13, 31.24], [-10.46, 0.93, 31.17], [0.25, 3.4, 30.21], [-3.32, 8.82, 48.91], [-6.36, 1.15, 48.5], [-3.05, 0.86, 48.22], [-5.28, 7.33, 48.02], [-5.65, 9.79, 47.16], [-6.0, 1.37, 45.86], [-3.57, 0.49, 45.11], [-5.74, 7.0, 44.84], [-5.2, 10.1, 44.57], [-2.79, 9.21, 43.85], [-3.19, 0.76, 42.46], [-6.22, 6.67, 41.7], [-5.68, 9.77, 41.46], [-2.41, 9.47, 41.22], [-5.44, 1.79, 40.46], [-5.84, 6.93, 39.08], [-6.15, 9.44, 38.31], [-2.88, 9.14, 38.07], [-5.06, 2.05, 37.83], [-8.1, 7.96, 37.07], [-5.77, 9.7, 35.69], [-3.33, 8.79, 34.82], [-5.57, 1.75, 34.66], [-7.69, 8.24, 34.4], [-5.3, 7.32, 33.74], [-2.87, 9.26, 32.2], [-6.08, 1.49, 31.54], [-8.05, 7.88, 31.16], [-4.71, 7.72, 31.02], [-8.05, 0.18, 30.43], [-0.59, 5.43, 48.91], [-0.91, 7.94, 48.5], [-8.51, 7.65, 48.22], [-2.55, 3.93, 48.02], [-2.92, 6.4, 47.16], [-0.55, 8.16, 45.86], [1.88, 7.28, 45.11], [-3.02, 3.6, 44.84], [-2.48, 6.7, 44.57], [-0.06, 5.81, 43.85], [-8.64, 7.56, 42.46], [-3.5, 3.27, 41.7], [-2.95, 6.37, 41.46], [0.32, 6.07, 41.22], [0.01, 8.58, 40.46], [-3.12, 3.53, 39.08], [-3.43, 6.04, 38.31], [-0.16, 5.75, 38.07], [0.39, 8.84, 37.83], [-5.37, 4.56, 37.07], [-3.05, 6.3, 35.69], [-0.64, 5.43, 34.97], [-0.03, 8.51, 34.72], [-5.0, 4.84, 34.42], [-2.61, 3.89, 33.74], [-0.17, 5.48, 32.4], [-0.39, 8.1, 31.52], [-5.53, 4.43, 31.07], [-2.19, 4.07, 31.2], [-2.45, 6.5, 30.64]], "largest_force_eV_per_A": 0.031}, "run_times": ["structure search with the learned potential PET-MAD and D3 (202 atoms): 362 s on 16 vCPUs (AMD EPYC).", "r²SCAN+rVV10 potentials and edges of a bulk crystal in our DFT code, 2 runs (5 to 8 atoms): 5 s each on 16 vCPUs (AMD EPYC).", "HSE06 band edges of a bulk crystal in our DFT code, 2 runs (5 to 8 atoms): 12 s each on 16 vCPUs (AMD EPYC).", "r²SCAN+rVV10 relaxation of a slab in our DFT code, 5 runs (90 to 202 atoms): 65 to 756 s each on 16 vCPUs (Intel Xeon).", "r²SCAN+rVV10 single point of a slab in our DFT code, 5 runs (90 to 202 atoms): 101 to 405 s each on 16 vCPUs (Intel Xeon)."]}